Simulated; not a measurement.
{"series": "Adsorption of ethyl compounds, EtX, on TiN(111), with a full layer of O in the places of the next N, and H on one O in three", "what_changes": "the head group X", "about": "These values are gathered from the members' own records, and the series may have further members that aren't given here. A pair of members is compared in the methods that have both. The methods disagree on it if two put it in opposite orders, each by more than any stated margin, and it's otherwise too close to tell if one is within that margin. Signs are counted likewise. A percentage is null where the mean size is within the margin. Agreement between methods doesn't show that they're right.", "quantities": [{"quantity": "adsorption energy, in eV", "methods_and_checks": ["Plane-wave PAW DFT, with one adsorbate in a periodic slab's cell. A learned potential proposed the poses, r²SCAN+rVV10 relaxed the best, and the other functionals took its lowest structure, which they relaxed again on metals and left as it was elsewhere, so another form may be lower in them. Each value is for the lowest structure found in which the adsorbate stays whole, counted from the clean slab and the free adsorbate, and is negative for binding. A member that reacted in every start, or in effect in its lowest structure, is missing. Reactions weren't searched for and no barrier was calculated, so a member with no remark on a lower product may be only metastable too. Members can also differ in their cell, as each one's coverage shows, and unlike surfaces in their slab's thickness and in how fully they're ended."], "members": [{"member": "C2H6", "note": "1.1 per nm²; no bond to the surface; its class is unchecked against measurements", "r²SCAN+rVV10": -0.29, "rev-vdW-DF2": -0.25, "vdW-DF2": -0.27}, {"member": "EtOH", "note": "1.1 per nm²; hydrogen-bonded; its class is unchecked against measurements", "r²SCAN+rVV10": -0.79, "rev-vdW-DF2": -0.74, "vdW-DF2": -0.67}, {"member": "EtSH", "note": "1.1 per nm²; hydrogen-bonded; its class is unchecked against measurements", "r²SCAN+rVV10": -0.69, "rev-vdW-DF2": -0.64, "vdW-DF2": -0.59}, {"member": "EtCOOH", "note": "1.1 per nm²; hydrogen-bonded; its class is unchecked against measurements", "r²SCAN+rVV10": -1.05, "rev-vdW-DF2": -0.96, "vdW-DF2": -0.87}, {"member": "EtI", "note": "1.1 per nm²; hydrogen-bonded; its class is unchecked against measurements", "r²SCAN+rVV10": -0.56, "rev-vdW-DF2": -0.52, "vdW-DF2": -0.51}], "agreement": {"margin": 0.05, "all methods": {"on_each_member's_sign": {"agree": 5, "disagree": 0}, "on_each_pair's_order": {"agree": 10, "disagree": 0}}, "rev-vdW-DF2 against r²SCAN+rVV10": {"on_each_member's_sign": {"agree": 5, "disagree": 0}, "on_each_pair's_order": {"agree": 10, "disagree": 0}, "mean_difference": 0.054, "mean_absolute_difference_as_percent_of_the_mean_size": 8.0, "mean_absolute_difference_in_changes_between_members_as_percent_of_their_mean_size": 6.3}, "vdW-DF2 against r²SCAN+rVV10": {"on_each_member's_sign": {"agree": 5, "disagree": 0}, "on_each_pair's_order": {"agree": 10, "disagree": 0}, "mean_difference": 0.094, "mean_absolute_difference_as_percent_of_the_mean_size": 13.9, "mean_absolute_difference_in_changes_between_members_as_percent_of_their_mean_size": 22.3}}}]}